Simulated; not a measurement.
{"material": "Im-3m Ra(100) on F-43m AlAs(110)", "family": "metals on semiconductors and insulators", "design": {"substrate": "AlAs", "film": "Ra", "fit": 1}, "method": "One abrupt interface between two stoichiometric slabs in vacuum, at 0 K, with the film strained to the substrate. Indices are on the axes of each space group's standard setting. Each crystal was relaxed beforehand in r²SCAN+rVV10 in VASP. The learned potential PET-MAD ranked its faces and endings, and with D3 chose the arrangement, and but for magnetic metals and some other magnets set the film's thinning and inner displacements and each slab's far face, which DFT holds as they are. r²SCAN+rVV10 in our DFT code (PAW, 480 eV, dipole correction) relaxed up to 6 Å on each side of the interface, and the same atoms of each slab alone, for up to three pairs of endings. The values are those of the pair with the highest work of separation less the cost of its two cuts, which is the potential's less what the bare slabs gain in DFT. Band edges are those of the unstrained bulk crystals in HSE06, plus any spin–orbit shift from r²SCAN in VASP, lined up by the atoms' potentials in each slab's middle, and followed to the interface along any field there.", "check_against_measurements": {"summary": "The barriers were compared with published measurements on 249 pairs, whatever face was measured and with a pair's two barriers related by its measured gap, and were 0.45 eV off for electrons and 0.53 for holes (root mean square), with the largest misses on wide gaps. Their differences between two substrates under one metal beat predicting none, though for electrons only narrowly without the gaps of over 5 eV, but those between two metals on one substrate didn't: they were 0.44 eV off against 0.38, though 70% of those measured at 0.2 eV or more had the right sign. The works were compared with those of 62 pairs, mostly from liquid drops on ceramics or glass and then raised by 28% (the median by which the solid metals' calculated surface energies exceed their liquids' measured surface tensions), and were 0.76 J/m² too high on average, most of all on nitrides, SiC and diamond, and their differences were worse than predicting none (1.04 against 0.54 J/m²). The dipole is unchecked. Where two metals' barriers were calculated to differ by 0.65 eV or more, the measured difference was typically a third of that, so a ranking of metals is the calculation's, and may not hold in real contacts. The 25 electron barriers that were calculated at 0.6 eV or less, with 1.5 eV or more for holes, were 0.5 eV too low on average. About a fifth of the library was added after this comparison: most of its magnets, ordered alloys and semimetals, every crystal of over 24 atoms, and those with Pr, Nd or a noble gas. Eleven electron barriers with those metals, seven of them Cr's, were then 0.77 eV off, or 0.43 without Cr on BN, which was 2.2 eV too low. Three more were stopped unfinished.", "properties": {"electron barrier": {"bar": "missed, with an error in a change of substrate of 0.63 eV, against a bar of 0.40 and 1.31 for predicting no change", "least_change_taken_as_resolved": "0.65 eV"}, "hole barrier": {"bar": "missed, with an error in a change of substrate of 0.80 eV, against a bar of 0.40 and 1.71 for predicting no change", "least_change_taken_as_resolved": "0.8 eV"}}, "failed": {"a barrier's change between two metals on one substrate": "an error of 0.44 eV, against a bar of 0.40 and 0.38 for predicting no change", "work of separation": "an error in a change of 1.04 J/m², against a bar of 0.45 and 0.54 for predicting no change"}}, "known_limit": "Against measurements of liquid metals on crystals with a gap, this method's works of separation did worse than predicting no change. They are those of ideal, clean faces, and can be many times the measured ones, above all on diamond, SiC and nitrides. Our DFT code often warns that a k-mesh, which is shifted off Γ, lacks the crystal's symmetry. For 107 bulk crystals with that warning, the HSE06 gaps were within 0.1 eV of VASP's. Its effect on the slabs is untested.", "warnings": ["Nothing tests how far the two crystals would react in time, or whether this interface could be grown. Other faces, endings or oxygen contents can give very different values."], "caution": "Some of these results are doubtful; see the notes after them.", "substrate": {"formula": "AlAs", "space_group": "F-43m", "lattice_lengths_A": [5.667, 5.667, 5.667], "face": "(110)", "cells_in_the_ending": 1, "outer_planes_before_relaxing": "AlAs, AlAs at 2.0 Å", "on_the_relaxed_bare_face": "each element's outermost atom lies at a depth of 0.0 Å for As and 0.7 Å for Al", "hse06_gap_eV": 1.98, "r2scan_rvv10_gap_without_spin_orbit_coupling_eV": 1.76, "spin_orbit_coupling_included": true, "bare_ionisation_energy_eV": 5.74, "bare_electron_affinity_eV": 3.76}, "film": {"formula": "Ra", "space_group": "Im-3m", "lattice_lengths_A": [5.197, 5.197, 5.197], "face": "(100)", "cells_in_the_ending": 1, "outer_planes_before_relaxing": "Ra, Ra at 2.6 Å", "note": "The lattice lengths are the unstrained crystal's, and the bare levels the strained film's.", "bare_work_function_eV": 2.31}, "fit": "5 cells of Ra(100) on 6 of AlAs(110), with [012] along [001], in 136.3 Å² and 133 atoms; the film is strained by +3.5% and −2.5% in the plane and +0.4% along its normal", "values": {"electron_barrier_eV": 0.69, "hole_barrier_eV": 1.28, "work_of_separation_J_per_m2": 1.01, "shortest_distance_across_A": 3.09, "interface_dipole_eV": -2.15}, "standard_errors": {}, "definitions": {"electron_barrier_eV": "The substrate's conduction edge less the Fermi level.", "hole_barrier_eV": "The Fermi level less the substrate's valence edge.", "work_of_separation_J_per_m2": "The energy to part the interface into two relaxed slabs, with the film still strained.", "shortest_distance_across_A": "The shortest distance between an atom of the substrate and one of the film.", "interface_dipole_eV": "How far joining raises the film's levels against the substrate's, from where a common vacuum level puts them."}, "search": ["the learned potential PET-MAD, with D3's dispersion, relaxed 32 placings, and has a work of separation of 1.00 J/m² for this one", "AlAs ends, before relaxing and in one cell of its face, in AlAs, AlAs at 2.0 Å"], "other_endings": [], "bonding": "shortest distance across 3.09 Å (Ra–As, the film's atom first); contacts within 1.17 times their covalent radii and 0.7 Å of both atoms' shortest: Ra–As 13.2 per nm² at 3.09–3.74 Å, Ra–Al 8.8 per nm² at 3.27–3.95 Å", "structure": {"cell_A": [[0.0, 11.334, 0.0], [-12.022, 0.0, 0.0], [0.0, 0.0, 43.2]], "symbols": "Al As Al As Al As Al As Al As Al As Al As Al As Al As Al As Al As Al As Al As Al As Al As Al As Al As Al As Al As Al As Al As Al As Al As Al As Al As Al As Al As Al As Al As Al As Al As Al As Al As Al As Al As Al As Al As Al As Al As Al As Al As Al As Al As Al As Al As Al As Al As Al As Al As Al As Al As Al As Al As Al As Ra Ra Ra Ra Ra Ra Ra Ra Ra Ra Ra Ra Ra Ra Ra Ra Ra Ra Ra Ra Ra Ra Ra Ra Ra", "substrate_atoms": 108, "positions_from_the_learned_potential_A": [[-8.02, 10.91, 7.86], [-6.01, 4.08, 7.18], [-6.01, 2.85, 9.3], [-8.02, 1.43, 9.41], [-8.01, 11.32, 11.42], [-6.01, 4.22, 11.38], [-6.01, 2.83, 13.4], [-8.01, 1.42, 13.4], [-8.01, 0.0, 15.4], [-6.01, 4.25, 15.4], [-6.01, 2.83, 17.41], [-8.01, 1.42, 17.41], [-7.99, 0.01, 19.42], [-5.99, 4.24, 19.43], [-5.95, 2.81, 21.45], [-8.0, 1.36, 21.49], [-8.27, 11.3, 23.58], [-5.97, 4.39, 23.37], [-8.02, 5.24, 7.86], [-6.01, 9.75, 7.18], [-6.01, 8.52, 9.3], [-8.02, 7.09, 9.41], [-8.01, 5.65, 11.42], [-6.01, 9.89, 11.38], [-6.01, 8.5, 13.4], [-8.01, 7.08, 13.4], [-8.01, 5.67, 15.4], [-6.01, 9.92, 15.4], [-6.01, 8.5, 17.41], [-8.01, 7.08, 17.41], [-8.01, 5.63, 19.29], [-6.0, 9.91, 19.43], [-5.97, 8.58, 21.48], [-7.99, 7.12, 21.25], [-8.0, 4.77, 22.1], [-6.18, 9.91, 23.55], [-4.01, 10.91, 7.86], [-2.01, 4.08, 7.18], [-2.0, 2.85, 9.3], [-4.01, 1.43, 9.41], [-4.01, 11.32, 11.42], [-2.0, 4.22, 11.38], [-2.0, 2.83, 13.4], [-4.01, 1.42, 13.4], [-4.01, 0.0, 15.4], [-2.0, 4.25, 15.4], [-2.0, 2.83, 17.41], [-4.01, 1.42, 17.41], [-4.01, 11.33, 19.42], [-2.03, 4.25, 19.42], [-2.06, 2.82, 21.4], [-4.0, 1.34, 21.48], [-4.01, 0.18, 23.7], [-1.95, 3.99, 23.5], [-4.01, 5.24, 7.86], [-2.01, 9.75, 7.18], [-2.0, 8.52, 9.3], [-4.01, 7.09, 9.41], [-4.01, 5.65, 11.42], [-2.0, 9.89, 11.38], [-2.0, 8.5, 13.4], [-4.01, 7.08, 13.4], [-4.01, 5.67, 15.4], [-2.0, 9.92, 15.4], [-2.0, 8.5, 17.41], [-4.01, 7.08, 17.41], [-4.01, 5.7, 19.42], [-2.01, 9.89, 19.48], [-2.03, 8.46, 21.55], [-4.02, 7.08, 21.48], [-3.89, 5.7, 23.56], [-1.97, 9.94, 23.61], [-0.0, 10.91, 7.86], [-10.02, 4.08, 7.18], [-10.02, 2.85, 9.3], [-0.0, 1.43, 9.41], [-12.02, 11.32, 11.42], [-10.02, 4.22, 11.38], [-10.02, 2.83, 13.4], [0.0, 1.42, 13.4], [0.0, 0.0, 15.4], [-10.02, 4.25, 15.4], [-10.02, 2.83, 17.41], [-12.02, 1.42, 17.41], [-0.0, 11.29, 19.3], [-10.05, 4.26, 19.43], [-9.99, 2.8, 21.41], [-0.01, 1.41, 21.28], [-0.08, 10.4, 22.14], [-9.89, 4.1, 23.56], [-0.0, 5.24, 7.86], [-10.02, 9.75, 7.18], [-10.02, 8.52, 9.3], [-0.0, 7.09, 9.41], [-12.02, 5.65, 11.42], [-10.02, 9.89, 11.38], [-10.02, 8.5, 13.4], [0.0, 7.08, 13.4], [0.0, 5.67, 15.4], [-10.02, 9.92, 15.4], [-10.02, 8.5, 17.41], [-12.02, 7.08, 17.41], [-0.05, 5.69, 19.44], [-10.0, 9.92, 19.43], [-10.09, 8.4, 21.36], [-0.04, 6.97, 21.55], [-11.97, 5.58, 23.7], [-10.14, 9.68, 23.48], [-4.56, 9.18, 36.02], [-0.98, 8.05, 33.07], [-4.58, 9.18, 30.37], [-11.95, 8.51, 26.06], [-4.14, 8.65, 25.66], [-11.78, 0.11, 36.02], [-8.19, 10.32, 33.07], [-11.8, 0.11, 30.37], [-8.25, 10.44, 27.35], [-11.61, 1.41, 24.54], [-2.16, 4.65, 36.02], [-10.59, 3.52, 33.07], [-2.18, 4.64, 30.37], [-10.24, 3.95, 27.38], [-2.19, 5.06, 26.38], [-9.37, 6.91, 36.02], [-5.79, 5.79, 33.07], [-9.39, 6.91, 30.37], [-6.01, 5.7, 28.02], [-8.1, 7.08, 24.5], [-6.97, 2.38, 36.02], [-3.38, 1.25, 33.07], [-6.99, 2.38, 30.37], [-2.96, 1.0, 27.36], [-6.46, 2.09, 25.42]], "relaxed_positions_A": [[-8.02, 10.91, 7.86], [-6.01, 4.08, 7.18], [-6.01, 2.85, 9.3], [-8.02, 1.43, 9.41], [-8.01, 11.32, 11.42], [-6.01, 4.22, 11.38], [-6.01, 2.83, 13.4], [-8.01, 1.42, 13.4], [-8.01, 0.0, 15.4], [-6.01, 4.25, 15.4], [-6.01, 2.83, 17.41], [-8.01, 1.42, 17.41], [-7.98, 0.02, 19.44], [-5.99, 4.25, 19.43], [-6.0, 2.91, 21.52], [-7.98, 1.37, 21.51], [-8.27, 11.26, 23.56], [-5.99, 4.49, 23.53], [-8.02, 5.24, 7.86], [-6.01, 9.75, 7.18], [-6.01, 8.52, 9.3], [-8.02, 7.09, 9.41], [-8.01, 5.65, 11.42], [-6.01, 9.89, 11.38], [-6.01, 8.5, 13.4], [-8.01, 7.08, 13.4], [-8.01, 5.67, 15.4], [-6.01, 9.92, 15.4], [-6.01, 8.5, 17.41], [-8.01, 7.08, 17.41], [-8.01, 5.64, 19.35], [-6.0, 9.9, 19.45], [-5.99, 8.56, 21.53], [-8.04, 7.15, 21.3], [-8.01, 4.85, 22.23], [-6.16, 9.89, 23.61], [-4.01, 10.91, 7.86], [-2.01, 4.08, 7.18], [-2.0, 2.85, 9.3], [-4.01, 1.43, 9.41], [-4.01, 11.32, 11.42], [-2.0, 4.22, 11.38], [-2.0, 2.83, 13.4], [-4.01, 1.42, 13.4], [-4.01, 0.0, 15.4], [-2.0, 4.25, 15.4], [-2.0, 2.83, 17.41], [-4.01, 1.42, 17.41], [-4.02, 11.35, 19.44], [-2.03, 4.24, 19.41], [-2.03, 2.83, 21.41], [-4.03, 1.4, 21.49], [-3.88, 0.1, 23.62], [-1.92, 4.04, 23.51], [-4.01, 5.24, 7.86], [-2.01, 9.75, 7.18], [-2.0, 8.52, 9.3], [-4.01, 7.09, 9.41], [-4.01, 5.65, 11.42], [-2.0, 9.89, 11.38], [-2.0, 8.5, 13.4], [-4.01, 7.08, 13.4], [-4.01, 5.67, 15.4], [-2.0, 9.92, 15.4], [-2.0, 8.5, 17.41], [-4.01, 7.08, 17.41], [-4.0, 5.72, 19.47], [-2.02, 9.91, 19.44], [-1.96, 8.49, 21.49], [-3.98, 7.11, 21.53], [-3.85, 5.7, 23.62], [-1.88, 9.92, 23.61], [-0.0, 10.91, 7.86], [-10.02, 4.08, 7.18], [-10.02, 2.85, 9.3], [-0.0, 1.43, 9.41], [-12.02, 11.32, 11.42], [-10.02, 4.22, 11.38], [-10.02, 2.83, 13.4], [0.0, 1.42, 13.4], [0.0, 0.0, 15.4], [-10.02, 4.25, 15.4], [-10.02, 2.83, 17.41], [-12.02, 1.42, 17.41], [0.01, 11.29, 19.32], [-10.03, 4.25, 19.41], [-9.91, 2.87, 21.45], [0.04, 1.44, 21.28], [-0.02, 10.48, 22.17], [-9.93, 4.17, 23.63], [-0.0, 5.24, 7.86], [-10.02, 9.75, 7.18], [-10.02, 8.52, 9.3], [-0.0, 7.09, 9.41], [-12.02, 5.65, 11.42], [-10.02, 9.89, 11.38], [-10.02, 8.5, 13.4], [0.0, 7.08, 13.4], [0.0, 5.67, 15.4], [-10.02, 9.92, 15.4], [-10.02, 8.5, 17.41], [-12.02, 7.08, 17.41], [-0.03, 5.63, 19.39], [-9.98, 9.93, 19.39], [-10.14, 8.48, 21.38], [-0.03, 6.97, 21.42], [-11.94, 5.7, 23.56], [-10.17, 9.73, 23.56], [-4.07, 9.08, 35.8], [-0.48, 7.96, 32.85], [-4.08, 9.08, 30.15], [-11.9, 8.72, 26.37], [-4.01, 8.7, 25.65], [-11.28, 0.02, 35.8], [-7.69, 10.22, 32.85], [-11.3, 0.01, 30.15], [-7.83, 10.35, 27.38], [-11.76, 1.49, 24.54], [-1.66, 4.55, 35.8], [-10.1, 3.42, 32.85], [-1.68, 4.55, 30.15], [-9.76, 3.63, 27.33], [-1.7, 5.18, 26.37], [-8.88, 6.82, 35.8], [-5.29, 5.69, 32.85], [-8.89, 6.81, 30.15], [-5.54, 5.41, 27.53], [-8.31, 7.16, 24.61], [-6.47, 2.28, 35.8], [-2.88, 1.16, 32.85], [-6.49, 2.28, 30.15], [-2.95, 1.1, 27.45], [-6.23, 1.87, 25.23]], "largest_force_eV_per_A": 0.075}, "notes_on_the_results": {"warnings": ["The joined cell has rearranged, moving an atom of Al in AlAs by 1.5 Å and an atom of Ra in Ra by 1.6 Å, and another search could end elsewhere."]}, "run_times": ["structure search with the learned potential PET-MAD and D3 (133 atoms): 373 s on 16 vCPUs (AMD EPYC).", "r²SCAN+rVV10 potentials and edges of a bulk crystal in our DFT code (2 atoms): 4 s on 16 vCPUs (AMD EPYC).", "HSE06 band edges of a bulk crystal in our DFT code (2 atoms): 6 s on 16 vCPUs (AMD EPYC).", "r²SCAN+rVV10 relaxation of a slab in our DFT code (133 atoms): 2,465 s on 60 vCPUs (Intel Xeon).", "r²SCAN+rVV10 single point of a slab in our DFT code (133 atoms): 1,061 s on 60 vCPUs (Intel Xeon).", "r²SCAN+rVV10 relaxation of a slab in our DFT code (108 atoms): 74 s on 16 vCPUs (Intel Xeon).", "r²SCAN+rVV10 single point of a slab in our DFT code (108 atoms): 291 s on 16 vCPUs (Intel Xeon).", "r²SCAN+rVV10 relaxation of a slab in our DFT code (25 atoms): 478 s on 16 vCPUs (Intel Xeon).", "r²SCAN+rVV10 single point of a slab in our DFT code (25 atoms): 284 s on 16 vCPUs (Intel Xeon)."]}